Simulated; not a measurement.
{"material": "P6₃/mmc Sm(0001) on F-43m HfPdSn(110)", "family": "metals on semiconductors and insulators", "design": {"substrate": "HfPdSn", "film": "Sm", "fit": 1}, "method": "One abrupt interface between two stoichiometric slabs in vacuum, at 0 K, with the film strained to the substrate. Indices are on the axes of each space group's standard setting. Each crystal was relaxed beforehand in r²SCAN+rVV10 in VASP. The learned potential PET-MAD ranked its faces and endings, and with D3 chose the arrangement, and but for magnetic metals and some other magnets set the film's thinning and inner displacements and each slab's far face, which DFT holds as they are. r²SCAN+rVV10 in our DFT code (PAW, 480 eV, dipole correction) relaxed up to 6 Å on each side of the interface, and the same atoms of each slab alone, for up to three pairs of endings. The values are those of the pair with the highest work of separation less the cost of its two cuts, which is the potential's less what the bare slabs gain in DFT. Band edges are those of the unstrained bulk crystals in HSE06, plus any spin–orbit shift from r²SCAN in VASP, lined up by the atoms' potentials in each slab's middle, and followed to the interface along any field there.", "check_against_measurements": {"summary": "The barriers were compared with published measurements on 249 pairs, whatever face was measured and with a pair's two barriers related by its measured gap, and were 0.45 eV off for electrons and 0.53 for holes (root mean square), with the largest misses on wide gaps. Their differences between two substrates under one metal beat predicting none, though for electrons only narrowly without the gaps of over 5 eV, but those between two metals on one substrate didn't: they were 0.44 eV off against 0.38, though 70% of those measured at 0.2 eV or more had the right sign. The works were compared with those of 62 pairs, mostly from liquid drops on ceramics or glass and then raised by 28% (the median by which the solid metals' calculated surface energies exceed their liquids' measured surface tensions), and were 0.76 J/m² too high on average, most of all on nitrides, SiC and diamond, and their differences were worse than predicting none (1.04 against 0.54 J/m²). The dipole is unchecked. Where two metals' barriers were calculated to differ by 0.65 eV or more, the measured difference was typically a third of that, so a ranking of metals is the calculation's, and may not hold in real contacts. The 25 electron barriers that were calculated at 0.6 eV or less, with 1.5 eV or more for holes, were 0.5 eV too low on average. About a fifth of the library was added after this comparison: most of its magnets, ordered alloys and semimetals, every crystal of over 24 atoms, and those with Pr, Nd or a noble gas. Eleven electron barriers with those metals, seven of them Cr's, were then 0.77 eV off, or 0.43 without Cr on BN, which was 2.2 eV too low. Three more were stopped unfinished.", "properties": {"electron barrier": {"bar": "missed, with an error in a change of substrate of 0.63 eV, against a bar of 0.40 and 1.31 for predicting no change", "least_change_taken_as_resolved": "0.65 eV"}, "hole barrier": {"bar": "missed, with an error in a change of substrate of 0.80 eV, against a bar of 0.40 and 1.71 for predicting no change", "least_change_taken_as_resolved": "0.8 eV"}}, "failed": {"a barrier's change between two metals on one substrate": "an error of 0.44 eV, against a bar of 0.40 and 0.38 for predicting no change", "work of separation": "an error in a change of 1.04 J/m², against a bar of 0.45 and 0.54 for predicting no change"}}, "known_limit": "Against measurements of liquid metals on crystals with a gap, this method's works of separation did worse than predicting no change. They are those of ideal, clean faces, and can be many times the measured ones, above all on diamond, SiC and nitrides. Where our DFT code holds a lanthanide's 4f shell in the core, it uses pslibrary's PAW files with an added f projector. That projector was set by agreement with VASP, so a repeat in VASP isn't wholly independent. Our DFT code often warns that a k-mesh, which is shifted off Γ, lacks the crystal's symmetry. For 107 bulk crystals with that warning, the HSE06 gaps were within 0.1 eV of VASP's. Its effect on the slabs is untested.", "warnings": ["The 4f electrons of Sm are held in the core, as for a trivalent atom, by pslibrary's PAW files with an added f projector that was set by agreement with VASP.", "Nothing tests how far the two crystals would react in time, or whether this interface could be grown. Other faces, endings or oxygen contents can give very different values."], "caution": "Some of these results are doubtful; see the notes after them.", "substrate": {"formula": "HfPdSn", "space_group": "F-43m", "lattice_lengths_A": [6.301, 6.301, 6.301], "face": "(110)", "cells_in_the_ending": 1, "outer_planes_before_relaxing": "HfPdSn, HfPdSn at 2.2 Å", "on_the_relaxed_bare_face": "each element's outermost atom lies at a depth of 0.0 Å for Sn, 0.3 Å for Pd and 0.3 Å for Hf", "hse06_gap_eV": 0.58, "r2scan_rvv10_gap_without_spin_orbit_coupling_eV": 0.48, "spin_orbit_coupling_included": true, "bare_ionisation_energy_eV": 4.68, "bare_electron_affinity_eV": 4.1}, "film": {"formula": "Sm", "space_group": "P6_3/mmc", "lattice_lengths_A": [3.631, 3.631, 11.685], "face": "(0001)", "cells_in_the_ending": 1, "outer_planes_before_relaxing": "Sm, Sm at 2.9 Å", "note": "The lattice lengths are the unstrained crystal's, and the bare levels the strained film's.", "bare_work_function_eV": 3.38}, "fit": "10 cells of Sm(0001) on 4 of HfPdSn(110), with [1-100] along [001], in 112.3 Å² and 160 atoms; the film is strained by +0.2% and −1.8% in the plane and +0.6% along its normal", "values": {"electron_barrier_eV": 0.19, "hole_barrier_eV": 0.39, "work_of_separation_J_per_m2": 2.94, "shortest_distance_across_A": 2.83, "interface_dipole_eV": -0.9}, "standard_errors": {}, "definitions": {"electron_barrier_eV": "The substrate's conduction edge less the Fermi level.", "hole_barrier_eV": "The Fermi level less the substrate's valence edge.", "work_of_separation_J_per_m2": "The energy to part the interface into two relaxed slabs, with the film still strained.", "shortest_distance_across_A": "The shortest distance between an atom of the substrate and one of the film.", "interface_dipole_eV": "How far joining raises the film's levels against the substrate's, from where a common vacuum level puts them."}, "search": ["the learned potential PET-MAD, with D3's dispersion, relaxed 32 placings, and has a work of separation of 2.97 J/m² for this one", "HfPdSn ends, before relaxing and in one cell of its face, in HfPdSn, HfPdSn at 2.2 Å", "Sm ends, before relaxing and in one cell of its face, in Sm, Sm at 2.9 Å", "the potential has no spin, and was given Y in place of Sm"], "other_endings": [], "bonding": "shortest distance across 2.83 Å (Sm–Pd, the film's atom first); contacts within 1.17 times their covalent radii and 0.7 Å of both atoms' shortest: Sm–Pd 8.9 per nm² at 2.83–3.75 Å, Sm–Sn 10.7 per nm² at 3.16–3.52 Å, Sm–Hf 10.7 per nm² at 3.22–3.67 Å", "structure": {"cell_A": [[0.0, 6.301, 0.0], [-17.822, 0.0, 0.0], [0.0, 0.0, 44.8]], "symbols": "Hf Pd Sn Hf Pd Sn Hf Pd Sn Hf Pd Sn Hf Pd Sn Hf Pd Sn Hf Pd Sn Hf Pd Sn Hf Pd Sn Hf Pd Sn Hf Pd Sn Hf Pd Sn Hf Pd Sn Hf Pd Sn Hf Pd Sn Hf Pd Sn Hf Pd Sn Hf Pd Sn Hf Pd Sn Hf Pd Sn Hf Pd Sn Hf Pd Sn Hf Pd Sn Hf Pd Sn Hf Pd Sn Hf Pd Sn Hf Pd Sn Hf Pd Sn Hf Pd Sn Hf Pd Sn Hf Pd Sn Hf Pd Sn Hf Pd Sn Hf Pd Sn Hf Pd Sn Hf Pd Sn Hf Pd Sn Hf Pd Sn Hf Pd Sn Hf Pd Sn Sm Sm Sm Sm Sm Sm Sm Sm Sm Sm Sm Sm Sm Sm Sm Sm Sm Sm Sm Sm Sm Sm Sm Sm Sm Sm Sm Sm Sm Sm Sm Sm Sm Sm Sm Sm Sm Sm Sm Sm", "substrate_atoms": 120, "positions_from_the_learned_potential_A": [[-11.13, 3.12, 6.97], [-8.91, 1.55, 6.94], [-11.14, 6.2, 6.66], [-13.36, 0.0, 9.04], [-11.14, 4.73, 9.12], [-13.37, 3.16, 9.09], [-11.14, 3.15, 11.32], [-13.37, 1.58, 11.32], [-11.14, 0.0, 11.32], [-8.91, 0.0, 13.55], [-11.14, 4.73, 13.55], [-13.37, 3.15, 13.55], [-11.14, 3.15, 15.77], [-13.37, 1.58, 15.77], [-11.14, 0.0, 15.77], [-13.37, 0.0, 18.0], [-11.14, 4.73, 18.0], [-8.91, 3.15, 18.0], [-11.14, 3.15, 20.23], [-8.91, 1.58, 20.23], [-11.14, 0.0, 20.23], [-13.36, 0.01, 22.47], [-11.14, 4.73, 22.46], [-13.37, 3.15, 22.47], [-11.14, 3.16, 24.72], [-13.38, 1.6, 24.69], [-11.14, 0.02, 24.69], [-13.43, 6.2, 26.86], [-11.15, 4.75, 26.86], [-13.41, 3.02, 27.08], [-6.68, 3.12, 6.97], [-4.45, 1.55, 6.94], [-6.68, 6.2, 6.66], [-8.91, 0.0, 9.04], [-6.68, 4.73, 9.12], [-8.91, 3.16, 9.09], [-6.68, 3.15, 11.32], [-8.91, 1.58, 11.32], [-6.68, 0.0, 11.32], [-4.46, 0.0, 13.55], [-6.68, 4.73, 13.55], [-8.91, 3.15, 13.55], [-6.68, 3.15, 15.77], [-8.91, 1.58, 15.77], [-6.68, 0.0, 15.77], [-8.91, 0.0, 18.0], [-6.68, 4.73, 18.0], [-4.46, 3.15, 18.0], [-6.68, 3.15, 20.23], [-4.46, 1.58, 20.23], [-6.68, 0.0, 20.23], [-8.92, 0.01, 22.47], [-6.7, 4.72, 22.46], [-8.92, 3.15, 22.47], [-6.68, 3.17, 24.73], [-8.9, 1.6, 24.7], [-6.69, 6.29, 24.68], [-8.86, 6.2, 26.88], [-6.58, 4.75, 27.0], [-8.88, 3.02, 27.11], [-2.22, 3.12, 6.97], [-17.82, 1.55, 6.94], [-2.23, 6.2, 6.66], [-4.45, 0.0, 9.04], [-2.23, 4.73, 9.12], [-4.46, 3.16, 9.09], [-2.23, 3.15, 11.32], [-4.46, 1.58, 11.32], [-2.23, 0.0, 11.32], [-0.0, 0.0, 13.55], [-2.23, 4.73, 13.55], [-4.46, 3.15, 13.55], [-2.23, 3.15, 15.77], [-4.46, 1.58, 15.77], [-2.23, 0.0, 15.77], [-4.46, 0.0, 18.0], [-2.23, 4.73, 18.0], [-0.0, 3.15, 18.0], [-2.23, 3.15, 20.23], [-0.0, 1.58, 20.23], [-2.23, 0.0, 20.23], [-4.47, 6.29, 22.43], [-2.23, 4.72, 22.43], [-4.47, 3.17, 22.43], [-2.23, 3.17, 24.69], [-4.46, 1.59, 24.58], [-2.23, 6.28, 24.62], [-4.39, 6.23, 26.72], [-2.23, 4.75, 27.05], [-4.41, 3.02, 26.91], [-15.59, 3.12, 6.97], [-13.37, 1.55, 6.94], [-15.59, 6.2, 6.66], [-17.82, 0.0, 9.04], [-15.59, 4.73, 9.12], [-0.0, 3.16, 9.09], [-15.59, 3.15, 11.32], [0.0, 1.58, 11.32], [-15.59, 0.0, 11.32], [-13.37, 0.0, 13.55], [-15.59, 4.73, 13.55], [0.0, 3.15, 13.55], [-15.59, 3.15, 15.77], [0.0, 1.58, 15.77], [-15.59, 0.0, 15.77], [0.0, 0.0, 18.0], [-15.59, 4.73, 18.0], [-13.37, 3.15, 18.0], [-15.59, 3.15, 20.23], [-13.37, 1.58, 20.23], [-15.59, 0.0, 20.23], [-17.81, 6.29, 22.43], [-15.58, 4.72, 22.45], [-17.82, 3.17, 22.43], [-15.6, 3.17, 24.73], [-0.01, 1.59, 24.58], [-15.6, 6.29, 24.68], [-0.06, 6.23, 26.72], [-15.7, 4.75, 27.0], [-0.05, 3.02, 26.91], [-2.2, 3.43, 38.14], [-2.2, 1.36, 35.34], [-3.98, 2.4, 32.2], [-2.22, 1.57, 28.93], [-5.76, 3.43, 38.14], [-5.76, 1.36, 35.34], [-7.49, 2.44, 32.41], [-6.15, 1.44, 29.06], [-3.98, 0.28, 38.14], [-3.98, 4.52, 35.34], [-5.79, 5.65, 32.44], [-4.04, 4.77, 29.58], [-9.33, 3.43, 38.14], [-9.33, 1.36, 35.34], [-11.12, 2.45, 32.5], [-9.4, 1.34, 29.82], [-7.55, 0.28, 38.14], [-7.54, 4.52, 35.34], [-9.35, 5.56, 32.52], [-7.6, 4.6, 29.67], [-12.89, 3.43, 38.14], [-12.89, 1.36, 35.34], [-14.73, 2.43, 32.39], [-12.81, 1.34, 29.78], [-11.11, 0.28, 38.14], [-11.11, 4.52, 35.34], [-12.88, 5.57, 32.51], [-11.11, 4.5, 29.62], [-16.46, 3.43, 38.14], [-16.45, 1.36, 35.34], [-0.42, 2.41, 32.19], [-16.08, 1.44, 29.03], [-14.68, 0.28, 38.14], [-14.67, 4.52, 35.34], [-16.44, 5.65, 32.44], [-14.63, 4.62, 29.67], [-0.42, 0.28, 38.14], [-0.41, 4.52, 35.34], [-2.2, 5.58, 32.43], [-0.37, 4.78, 29.57]], "relaxed_positions_A": [[-11.13, 3.12, 6.97], [-8.91, 1.55, 6.94], [-11.14, 6.2, 6.66], [-13.36, 0.0, 9.04], [-11.14, 4.73, 9.12], [-13.37, 3.16, 9.09], [-11.14, 3.15, 11.32], [-13.37, 1.58, 11.32], [-11.14, 0.0, 11.32], [-8.91, 0.0, 13.55], [-11.14, 4.73, 13.55], [-13.37, 3.15, 13.55], [-11.14, 3.15, 15.77], [-13.37, 1.58, 15.77], [-11.14, 0.0, 15.77], [-13.37, 0.0, 18.0], [-11.14, 4.73, 18.0], [-8.91, 3.15, 18.0], [-11.14, 3.15, 20.23], [-8.91, 1.58, 20.23], [-11.14, 0.0, 20.23], [-13.36, 0.01, 22.47], [-11.14, 4.72, 22.48], [-13.36, 3.15, 22.47], [-11.14, 3.17, 24.76], [-13.37, 1.59, 24.7], [-11.14, 0.03, 24.68], [-13.41, 6.19, 26.85], [-11.14, 4.78, 26.91], [-13.39, 3.01, 27.1], [-6.68, 3.12, 6.97], [-4.45, 1.55, 6.94], [-6.68, 6.2, 6.66], [-8.91, 0.0, 9.04], [-6.68, 4.73, 9.12], [-8.91, 3.16, 9.09], [-6.68, 3.15, 11.32], [-8.91, 1.58, 11.32], [-6.68, 0.0, 11.32], [-4.46, 0.0, 13.55], [-6.68, 4.73, 13.55], [-8.91, 3.15, 13.55], [-6.68, 3.15, 15.77], [-8.91, 1.58, 15.77], [-6.68, 0.0, 15.77], [-8.91, 0.0, 18.0], [-6.68, 4.73, 18.0], [-4.46, 3.15, 18.0], [-6.68, 3.15, 20.23], [-4.46, 1.58, 20.23], [-6.68, 0.0, 20.23], [-8.92, 0.01, 22.47], [-6.69, 4.72, 22.46], [-8.92, 3.15, 22.47], [-6.68, 3.17, 24.73], [-8.91, 1.59, 24.7], [-6.68, 6.3, 24.68], [-8.86, 6.19, 26.86], [-6.61, 4.74, 26.99], [-8.88, 3.01, 27.1], [-2.22, 3.12, 6.97], [-17.82, 1.55, 6.94], [-2.23, 6.2, 6.66], [-4.45, 0.0, 9.04], [-2.23, 4.73, 9.12], [-4.46, 3.16, 9.09], [-2.23, 3.15, 11.32], [-4.46, 1.58, 11.32], [-2.23, 0.0, 11.32], [0.0, 0.0, 13.55], [-2.23, 4.73, 13.55], [-4.46, 3.15, 13.55], [-2.23, 3.15, 15.77], [-4.46, 1.58, 15.77], [-2.23, 0.0, 15.77], [-4.46, 0.0, 18.0], [-2.23, 4.73, 18.0], [0.0, 3.15, 18.0], [-2.23, 3.15, 20.23], [0.0, 1.58, 20.23], [-2.23, 0.0, 20.23], [-4.46, 6.29, 22.44], [-2.23, 4.72, 22.44], [-4.47, 3.17, 22.44], [-2.23, 3.17, 24.68], [-4.46, 1.58, 24.61], [-2.23, 6.3, 24.62], [-4.41, 6.21, 26.75], [-2.22, 4.78, 26.99], [-4.39, 3.06, 26.91], [-15.59, 3.12, 6.97], [-13.37, 1.55, 6.94], [-15.59, 6.2, 6.66], [-17.82, 0.0, 9.04], [-15.59, 4.73, 9.12], [0.0, 3.16, 9.09], [-15.59, 3.15, 11.32], [0.0, 1.58, 11.32], [-15.59, 0.0, 11.32], [-13.37, 0.0, 13.55], [-15.59, 4.73, 13.55], [0.0, 3.15, 13.55], [-15.59, 3.15, 15.77], [0.0, 1.58, 15.77], [-15.59, 0.0, 15.77], [0.0, 0.0, 18.0], [-15.59, 4.73, 18.0], [-13.37, 3.15, 18.0], [-15.59, 3.15, 20.23], [-13.37, 1.58, 20.23], [-15.59, 0.0, 20.23], [-17.81, 6.29, 22.44], [-15.58, 4.72, 22.46], [-17.81, 3.17, 22.44], [-15.59, 3.17, 24.73], [0.01, 1.58, 24.61], [-15.59, 6.3, 24.67], [-0.04, 6.21, 26.75], [-15.66, 4.74, 26.99], [-0.06, 3.06, 26.91], [-2.21, 3.44, 38.23], [-2.21, 1.38, 35.44], [-3.99, 2.44, 32.26], [-2.22, 1.57, 28.92], [-5.77, 3.44, 38.23], [-5.77, 1.38, 35.44], [-7.48, 2.44, 32.46], [-6.27, 1.49, 28.91], [-3.99, 0.29, 38.23], [-3.99, 4.53, 35.44], [-5.78, 5.69, 32.51], [-4.09, 4.82, 29.63], [-9.34, 3.44, 38.23], [-9.33, 1.38, 35.44], [-11.12, 2.47, 32.58], [-9.43, 1.26, 29.87], [-7.56, 0.29, 38.23], [-7.55, 4.53, 35.44], [-9.37, 5.57, 32.63], [-7.66, 4.6, 29.73], [-12.9, 3.44, 38.23], [-12.9, 1.38, 35.44], [-14.76, 2.43, 32.45], [-12.8, 1.27, 29.85], [-11.12, 0.29, 38.23], [-11.12, 4.53, 35.44], [-12.87, 5.57, 32.62], [-11.12, 4.4, 29.72], [-16.47, 3.44, 38.23], [-16.46, 1.38, 35.44], [-0.43, 2.44, 32.26], [-15.98, 1.5, 28.9], [-14.68, 0.29, 38.23], [-14.68, 4.53, 35.44], [-16.45, 5.68, 32.52], [-14.58, 4.61, 29.73], [-0.43, 0.29, 38.23], [-0.42, 4.53, 35.44], [-2.21, 5.64, 32.49], [-0.34, 4.83, 29.63]], "largest_force_eV_per_A": 0.062}, "notes_on_the_results": {"warnings": ["Alone, the slab of HfPdSn has states deep in its gap, as a face that isn't fully reconstructed does. Its bare levels, the dipole and the work may therefore be far from a real surface's, and so may the line-up where the crystals hardly bond."]}, "run_times": ["structure search with the learned potential PET-MAD and D3 (160 atoms): 157 s on 16 vCPUs (AMD EPYC).", "r²SCAN+rVV10 potentials and edges of a bulk crystal in our DFT code (3 atoms): 12 s on 16 vCPUs (Intel Xeon).", "HSE06 band edges of a bulk crystal in our DFT code (3 atoms): 8 s on 16 vCPUs (AMD EPYC).", "r²SCAN+rVV10 relaxation of a slab in our DFT code, 2 runs (120 to 160 atoms): 456 to 4,491 s each on 16 vCPUs (Intel Xeon).", "r²SCAN+rVV10 single point of a slab in our DFT code (160 atoms): 654 s on 60 vCPUs (Intel Xeon).", "r²SCAN+rVV10 single point of a slab in our DFT code (120 atoms): 531 s on 16 vCPUs (Intel Xeon).", "r²SCAN+rVV10 relaxation of a slab in our DFT code (40 atoms): 174 s on 16 vCPUs (Intel Xeon).", "r²SCAN+rVV10 single point of a slab in our DFT code (40 atoms): 210 s on 16 vCPUs (Intel Xeon)."]}